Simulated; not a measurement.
{"series": "Adsorption of the compounds SiX4 on bare AlN(10-10)", "what_changes": "the ligands", "about": "These values are gathered from the members' own records, and the series may have further members that aren't given here. A pair of members is compared in the methods that have both. The methods disagree on it if two put it in opposite orders, each by more than any stated margin, and it's otherwise too close to tell if one is within that margin. Signs are counted likewise. A percentage is null where the mean size is within the margin. Agreement between methods doesn't show that they're right.", "quantities": [{"quantity": "adsorption energy, in eV", "methods_and_checks": ["Plane-wave PAW DFT, with one adsorbate in a periodic slab's cell. A learned potential proposed the poses, r²SCAN+rVV10 relaxed the best, and the other functionals took its lowest structure, which they relaxed again on metals and left as it was elsewhere, so another form may be lower in them. Each value is for the lowest structure found in which the adsorbate stays whole, counted from the clean slab and the free adsorbate, and is negative for binding. A member that reacted in every start, or in effect in its lowest structure, is missing. Reactions weren't searched for and no barrier was calculated, so a member with no remark on a lower product may be only metastable too. Members can also differ in their cell, as each one's coverage shows, and unlike surfaces in their slab's thickness and in how fully they're ended."], "members": [{"member": "SiH4", "note": "1.1 per nm²; H partly bonded to the surface's Al at 1.89 Å; the search also met a lower product of a reaction, at -2.58 eV in r²SCAN+rVV10; its class is unchecked against measurements", "r²SCAN+rVV10": -0.58, "rev-vdW-DF2": -0.53, "RPBE-D3": -0.54, "HSE06-D3": -0.71, "ωB97M-V": -0.6}, {"member": "SiF4", "note": "1.1 per nm²; F bonded to the surface's Al at 2.16 Å; the search also met a lower product of a reaction, at -3.73 eV in r²SCAN+rVV10; its class is unchecked against measurements", "r²SCAN+rVV10": -0.76, "rev-vdW-DF2": -0.54, "RPBE-D3": -0.43, "HSE06-D3": -0.74, "ωB97M-V": -0.77}, {"member": "SiCl4", "note": "1.1 per nm²; Cl partly bonded to the surface's Al at 2.67 Å; the search also met a lower product of a reaction, at -3.58 eV in r²SCAN+rVV10; its class is unchecked against measurements", "r²SCAN+rVV10": -0.75, "rev-vdW-DF2": -0.64, "RPBE-D3": -0.63, "HSE06-D3": -0.98, "ωB97M-V": -0.84}, {"member": "SiMe4", "note": "1.1 per nm²; C partly bonded to the surface's Al at 2.53 Å; the search also met a lower product of a reaction, at -2.25 eV in r²SCAN+rVV10; its class is unchecked against measurements", "r²SCAN+rVV10": -0.98, "rev-vdW-DF2": -0.82, "RPBE-D3": -0.87, "HSE06-D3": -1.2, "ωB97M-V": -1.02}], "agreement": {"margin": 0.05, "all methods": {"on_each_member's_sign": {"agree": 4, "disagree": 0}, "on_each_pair's_order": {"agree": 4, "disagree": 1, "too_close_to_tell": 1}}, "rev-vdW-DF2 against r²SCAN+rVV10": {"on_each_member's_sign": {"agree": 4, "disagree": 0}, "on_each_pair's_order": {"agree": 4, "disagree": 0, "too_close_to_tell": 2}, "mean_difference": 0.135, "mean_absolute_difference_as_percent_of_the_mean_size": 17.6, "mean_absolute_difference_in_changes_between_members_as_percent_of_their_mean_size": 46.3}, "RPBE-D3 against r²SCAN+rVV10": {"on_each_member's_sign": {"agree": 4, "disagree": 0}, "on_each_pair's_order": {"agree": 4, "disagree": 1, "too_close_to_tell": 1}, "mean_difference": 0.15, "mean_absolute_difference_as_percent_of_the_mean_size": 19.5, "mean_absolute_difference_in_changes_between_members_as_percent_of_their_mean_size": 72.7}, "HSE06-D3 against r²SCAN+rVV10": {"on_each_member's_sign": {"agree": 4, "disagree": 0}, "on_each_pair's_order": {"agree": 4, "disagree": 0, "too_close_to_tell": 2}, "mean_difference": -0.14, "mean_absolute_difference_as_percent_of_the_mean_size": 19.5, "mean_absolute_difference_in_changes_between_members_as_percent_of_their_mean_size": 69.4}, "ωB97M-V against r²SCAN+rVV10": {"on_each_member's_sign": {"agree": 4, "disagree": 0}, "on_each_pair's_order": {"agree": 5, "disagree": 0, "too_close_to_tell": 1}, "mean_difference": -0.04, "mean_absolute_difference_as_percent_of_the_mean_size": 5.2, "mean_absolute_difference_in_changes_between_members_as_percent_of_their_mean_size": 21.5}}}]}